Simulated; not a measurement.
{"series": "Reactions with SiH2Cl2 in the gas: addition, by its Si–Cl, at a precursor's O", "what_changes": "the precursor, which may be a fragment of one or the product of its earlier exchanges, and may never have been made", "about": "These values are gathered from the members' own records, and the series may have further members that aren't given here. A pair of members is compared in the methods that have both. The methods disagree on it if two put it in opposite orders, each by more than any stated margin, and it's otherwise too close to tell if one is within that margin. Signs are counted likewise. A percentage is null where the mean size is within the margin. Agreement between methods doesn't show that they're right.", "quantities": [{"quantity": "the reaction's enthalpy at 298 K, in kJ/mol", "methods_and_checks": ["Single points in def2-TZVPD in PySCF, on ωB97X-D3(BJ) structures (or in a few cases ωB97X-V's) that the learned potential OrbMol-v2 proposed, with harmonic thermal terms. Each is one reaction of free molecules in the gas, which was listed by rule, and the pair may react faster in another way. Against measurements on small molecules, ωB97M-V missed three of our five marks. Its reaction enthalpies are off by 7 kJ/mol on average (8%) in 27 cases with no transition metal, which passed, and by 20 (24%) in 14 with one, which missed. Its 16 rates of abstraction are off threefold on average, which passed. Its 12 other rates are off twentyfold, and their changes between like cases by 106%, which missed. The worst are its only two of transition metals: Ti(NMe2)4 with NH3 is ten million times too slow, for no known reason, and Fe(CO)4 with H2, which changes spin, 20,000 times too fast. Its 20 activation energies are off by 7 kJ/mol (42%), which missed. In that order CCSD(T), which lacks that Ti case, is off by 6%, 16%, elevenfold, eightfold and 21%. Four more cases have no calculated rate. Nearly all the rates are of silanes and germanes, and none is of Mo, W, Ru, Rh or Ir, nor of an exchange between centres, a silylation, an addition to an oxo or a transfer of O."], "members": [{"member": "CrO2Cl2 + SiH2Cl2 → CrO(SiH2ClO)Cl3", "note": "Its own record has doubts.", "ωB97M-V": 75.9, "PW6B95-D3(BJ)": 62.2, "PBE0-D3(BJ)": 67.4, "r²SCAN-D4": 57.3}, {"member": "MoO2(acac)2 + SiH2Cl2 → MoO(SiH2ClO)(acac)2Cl (acac is acetylacetonate, C5H7O2)", "note": "Its own record has doubts.", "ωB97M-V": -5.3, "PW6B95-D3(BJ)": -11.3, "PBE0-D3(BJ)": -9.3, "r²SCAN-D4": -11.0}, {"member": "MoO2Br2 + SiH2Cl2 → MoO(SiH2ClO)Br2Cl", "note": "Its own record has doubts.", "ωB97M-V": -13.9, "PW6B95-D3(BJ)": -25.2, "PBE0-D3(BJ)": -20.3, "r²SCAN-D4": -24.1}, {"member": "MoO2Cl2 + SiH2Cl2 → MoO(SiH2ClO)Cl3", "note": "Its own record has doubts.", "ωB97M-V": -14.1, "PW6B95-D3(BJ)": -24.2, "PBE0-D3(BJ)": -19.8, "r²SCAN-D4": -26.2}, {"member": "MoO2F2 + SiH2Cl2 → MoO(SiH2ClO)ClF2", "note": "Its own record has doubts.", "ωB97M-V": -46.6, "PW6B95-D3(BJ)": -51.6, "PBE0-D3(BJ)": -47.9, "r²SCAN-D4": -60.8}, {"member": "MoO2I2 + SiH2Cl2 → MoO(SiH2ClO)ClI2", "note": "Its own record has doubts.", "ωB97M-V": -18.2, "PW6B95-D3(BJ)": -29.9, "PBE0-D3(BJ)": -24.6, "r²SCAN-D4": -24.3}, {"member": "MoOCl3 + SiH2Cl2 → Mo(SiH2ClO)Cl4", "note": "Its own record has doubts.", "ωB97M-V": -15.6, "PW6B95-D3(BJ)": -27.6, "PBE0-D3(BJ)": -24.8, "r²SCAN-D4": -28.8}, {"member": "MoOCl4 + SiH2Cl2 → Mo(SiH2ClO)Cl5", "note": "Its own record has doubts.", "ωB97M-V": 66.3, "PW6B95-D3(BJ)": 39.1, "PBE0-D3(BJ)": 44.2, "r²SCAN-D4": 30.9}, {"member": "MoOF4 + SiH2Cl2 → Mo(SiH2ClO)ClF4", "note": "Its own record has doubts.", "ωB97M-V": 39.8, "PW6B95-D3(BJ)": 25.2, "PBE0-D3(BJ)": 27.9, "r²SCAN-D4": 7.3}, {"member": "OsO4 + SiH2Cl2 → OsO3(SiH2ClO)Cl", "note": "Its own record has doubts.", "ωB97M-V": 62.0, "PW6B95-D3(BJ)": 53.2, "PBE0-D3(BJ)": 57.0, "r²SCAN-D4": 49.2}, {"member": "RuOF4 + SiH2Cl2 → Ru(SiH2ClO)ClF4 (Ru(SiH2ClO)ClF4 as a triplet)", "note": "Its own record has doubts.", "ωB97M-V": 18.3, "PW6B95-D3(BJ)": 7.3, "PBE0-D3(BJ)": 5.5, "r²SCAN-D4": -5.5}, {"member": "VOCl3 + SiH2Cl2 → V(SiH2ClO)Cl4", "note": "Its own record has doubts.", "ωB97M-V": 77.2, "PW6B95-D3(BJ)": 54.5, "PBE0-D3(BJ)": 58.9, "r²SCAN-D4": 46.4}, {"member": "WO2Cl2 + SiH2Cl2 → WO(SiH2ClO)Cl3", "note": "Its own record has doubts.", "ωB97M-V": -60.6, "PW6B95-D3(BJ)": -65.9, "PBE0-D3(BJ)": -60.8, "r²SCAN-D4": -63.5}, {"member": "WOCl4 + SiH2Cl2 → W(SiH2ClO)Cl5", "note": "Its own record has doubts.", "ωB97M-V": 11.0, "PW6B95-D3(BJ)": -8.1, "PBE0-D3(BJ)": -3.4, "r²SCAN-D4": -11.8}, {"member": "WOF4 + SiH2Cl2 → W(SiH2ClO)ClF4", "note": "Its own record has doubts.", "ωB97M-V": -28.8, "PW6B95-D3(BJ)": -35.6, "PBE0-D3(BJ)": -32.3, "r²SCAN-D4": -44.5}], "agreement": {"margin": 4.0, "all methods": {"on_each_member's_sign": {"agree": 13, "disagree": 2}, "on_each_pair's_order": {"agree": 94, "disagree": 1, "too_close_to_tell": 10}}, "PW6B95-D3(BJ) against ωB97M-V": {"on_each_member's_sign": {"agree": 14, "disagree": 1}, "on_each_pair's_order": {"agree": 97, "disagree": 1, "too_close_to_tell": 7}, "mean_difference": -12.4, "mean_absolute_difference_as_percent_of_the_mean_size": 33.5, "mean_absolute_difference_in_changes_between_members_as_percent_of_their_mean_size": 13.7}, "PBE0-D3(BJ) against ωB97M-V": {"on_each_member's_sign": {"agree": 14, "disagree": 0, "too_close_to_tell": 1}, "on_each_pair's_order": {"agree": 98, "disagree": 1, "too_close_to_tell": 6}, "mean_difference": -8.65, "mean_absolute_difference_as_percent_of_the_mean_size": 23.4, "mean_absolute_difference_in_changes_between_members_as_percent_of_their_mean_size": 13.6}, "r²SCAN-D4 against ωB97M-V": {"on_each_member's_sign": {"agree": 13, "disagree": 2}, "on_each_pair's_order": {"agree": 94, "disagree": 1, "too_close_to_tell": 10}, "mean_difference": -17.1, "mean_absolute_difference_as_percent_of_the_mean_size": 46.4, "mean_absolute_difference_in_changes_between_members_as_percent_of_their_mean_size": 22.3}}}, {"quantity": "the enthalpy of the fastest path's highest saddle over the free reactants at 298 K, in kJ/mol", "methods_and_checks": ["Single points in def2-TZVPD in PySCF, on ωB97X-D3(BJ) structures (or in a few cases ωB97X-V's) that the learned potential OrbMol-v2 proposed, with harmonic thermal terms. Each is one reaction of free molecules in the gas, which was listed by rule, and the pair may react faster in another way. Against measurements on small molecules, ωB97M-V missed three of our five marks. Its reaction enthalpies are off by 7 kJ/mol on average (8%) in 27 cases with no transition metal, which passed, and by 20 (24%) in 14 with one, which missed. Its 16 rates of abstraction are off threefold on average, which passed. Its 12 other rates are off twentyfold, and their changes between like cases by 106%, which missed. The worst are its only two of transition metals: Ti(NMe2)4 with NH3 is ten million times too slow, for no known reason, and Fe(CO)4 with H2, which changes spin, 20,000 times too fast. Its 20 activation energies are off by 7 kJ/mol (42%), which missed. In that order CCSD(T), which lacks that Ti case, is off by 6%, 16%, elevenfold, eightfold and 21%. Four more cases have no calculated rate. Nearly all the rates are of silanes and germanes, and none is of Mo, W, Ru, Rh or Ir, nor of an exchange between centres, a silylation, an addition to an oxo or a transfer of O."], "members": [{"member": "CrO2Cl2 + SiH2Cl2 → CrO(SiH2ClO)Cl3", "note": "Its own record has doubts.", "ωB97M-V": 127.1, "PW6B95-D3(BJ)": 106.3, "PBE0-D3(BJ)": 108.8, "r²SCAN-D4": 93.6}, {"member": "MoO2(acac)2 + SiH2Cl2 → MoO(SiH2ClO)(acac)2Cl (acac is acetylacetonate, C5H7O2)", "note": "Its own record has doubts.", "ωB97M-V": 47.4, "PW6B95-D3(BJ)": 41.5, "PBE0-D3(BJ)": 46.2, "r²SCAN-D4": 32.6}, {"member": "MoO2Br2 + SiH2Cl2 → MoO(SiH2ClO)Br2Cl", "note": "Its own record has doubts.", "ωB97M-V": 77.3, "PW6B95-D3(BJ)": 63.2, "PBE0-D3(BJ)": 65.3, "r²SCAN-D4": 64.6}, {"member": "MoO2Cl2 + SiH2Cl2 → MoO(SiH2ClO)Cl3", "note": "Its own record has doubts.", "ωB97M-V": 75.6, "PW6B95-D3(BJ)": 63.7, "PBE0-D3(BJ)": 65.5, "r²SCAN-D4": 63.4}, {"member": "MoO2F2 + SiH2Cl2 → MoO(SiH2ClO)ClF2", "note": "Its own record has doubts.", "ωB97M-V": 54.8, "PW6B95-D3(BJ)": 47.9, "PBE0-D3(BJ)": 49.4, "r²SCAN-D4": 44.0}, {"member": "MoO2I2 + SiH2Cl2 → MoO(SiH2ClO)ClI2", "note": "Its own record has doubts.", "ωB97M-V": 75.4, "PW6B95-D3(BJ)": 59.0, "PBE0-D3(BJ)": 61.9, "r²SCAN-D4": 63.7}, {"member": "MoOCl3 + SiH2Cl2 → Mo(SiH2ClO)Cl4", "note": "Its own record has doubts.", "ωB97M-V": 57.8, "PW6B95-D3(BJ)": 46.0, "PBE0-D3(BJ)": 47.5, "r²SCAN-D4": 45.7}, {"member": "MoOCl4 + SiH2Cl2 → Mo(SiH2ClO)Cl5", "note": "Its own record has doubts.", "ωB97M-V": 115.3, "PW6B95-D3(BJ)": 92.8, "PBE0-D3(BJ)": 97.2, "r²SCAN-D4": 90.6}, {"member": "MoOF4 + SiH2Cl2 → Mo(SiH2ClO)ClF4", "note": "Its own record has doubts.", "ωB97M-V": 117.2, "PW6B95-D3(BJ)": 104.3, "PBE0-D3(BJ)": 106.1, "r²SCAN-D4": 93.8}, {"member": "OsO4 + SiH2Cl2 → OsO3(SiH2ClO)Cl", "note": "Its own record has doubts.", "ωB97M-V": 107.6, "PW6B95-D3(BJ)": 99.5, "PBE0-D3(BJ)": 101.6, "r²SCAN-D4": 95.6}, {"member": "RuO4 + SiH2Cl2 → RuO3(SiH2ClO)Cl", "note": "Its own record has doubts.", "ωB97M-V": 116.1, "PW6B95-D3(BJ)": 105.2, "PBE0-D3(BJ)": 108.0, "r²SCAN-D4": 98.5}, {"member": "VOCl3 + SiH2Cl2 → V(SiH2ClO)Cl4", "note": "Its own record has doubts.", "ωB97M-V": 123.7, "PW6B95-D3(BJ)": 103.7, "PBE0-D3(BJ)": 107.2, "r²SCAN-D4": 98.1}, {"member": "WO2Cl2 + SiH2Cl2 → WO(SiH2ClO)Cl3", "note": "Its own record has doubts.", "ωB97M-V": 44.4, "PW6B95-D3(BJ)": 36.2, "PBE0-D3(BJ)": 38.3, "r²SCAN-D4": 38.8}, {"member": "WOCl4 + SiH2Cl2 → W(SiH2ClO)Cl5", "note": "Its own record has doubts.", "ωB97M-V": 92.2, "PW6B95-D3(BJ)": 74.5, "PBE0-D3(BJ)": 78.4, "r²SCAN-D4": 75.2}, {"member": "WOF4 + SiH2Cl2 → W(SiH2ClO)ClF4", "note": "Its own record has doubts.", "ωB97M-V": 76.3, "PW6B95-D3(BJ)": 68.4, "PBE0-D3(BJ)": 71.0, "r²SCAN-D4": 64.3}], "agreement": {"margin": 4.0, "all methods": {"on_each_member's_sign": {"agree": 15, "disagree": 0}, "on_each_pair's_order": {"agree": 81, "disagree": 3, "too_close_to_tell": 21}}, "PW6B95-D3(BJ) against ωB97M-V": {"on_each_member's_sign": {"agree": 15, "disagree": 0}, "on_each_pair's_order": {"agree": 88, "disagree": 1, "too_close_to_tell": 16}, "mean_difference": -13.1, "mean_absolute_difference_as_percent_of_the_mean_size": 15.0, "mean_absolute_difference_in_changes_between_members_as_percent_of_their_mean_size": 18.6}, "PBE0-D3(BJ) against ωB97M-V": {"on_each_member's_sign": {"agree": 15, "disagree": 0}, "on_each_pair's_order": {"agree": 86, "disagree": 1, "too_close_to_tell": 18}, "mean_difference": -10.4, "mean_absolute_difference_as_percent_of_the_mean_size": 11.9, "mean_absolute_difference_in_changes_between_members_as_percent_of_their_mean_size": 17.6}, "r²SCAN-D4 against ωB97M-V": {"on_each_member's_sign": {"agree": 15, "disagree": 0}, "on_each_pair's_order": {"agree": 84, "disagree": 2, "too_close_to_tell": 19}, "mean_difference": -16.4, "mean_absolute_difference_as_percent_of_the_mean_size": 18.8, "mean_absolute_difference_in_changes_between_members_as_percent_of_their_mean_size": 23.8}}}]}